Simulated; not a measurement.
{"title": "Diffusion of Ni through ZrC, as an interstitial", "series": ["Guests in ZrC, between the sites", "Ni in conducting carbides, between the sites"], "method": "Plane-wave PAW DFT in our DFT code, in a neutral periodic cell of the ideal crystal, of fixed size, at 0 K, with no zero-point energy or spin–orbit coupling. The learned potential PET-OMat-S 1.0 proposed starting structures, and gives none of the values. r²SCAN relaxed them with quicker settings: a 2×2×2 k-mesh, a smearing of 0.2 eV, coarser grids, larger cores for a host's late metals, and plane waves that fade out around 390 eV. r²SCAN's energies are single points at those structures, on a 5×5×5 mesh (interpolated from a coarser one) with that cutoff at 510 eV and a search for lower electronic and magnetic states, and are extrapolated from a smearing of 0.1 eV to none. PBEsol, RPBE and optB86b-vdW gave single points on the coarse mesh, with spin only where r²SCAN has moments and with those structures stretched to each one's own lattice, and take r²SCAN's correction for the mesh. HSE06 did likewise at r²SCAN's lattice, for r²SCAN's lowest form and highest saddle alone, though a hybrid on so coarse a mesh is unreliable in a conductor.", "search": "The potential found 7 forms and tried 41 paths between them. r²SCAN then made 12 relaxations, screened the saddles that could matter by single points, and made 1 climbing-image elastic band, from bent starts. No saddle's vibrations were calculated. The search lets the guest push out a host atom that stays near, but adds no other defect to the ideal crystal. This is diffusion through the perfect lattice, while in a real film grain boundaries are often much faster.", "definitions": "The migration barrier is the highest saddle of the lowest path found on which the guest can travel without end, over the defect's lowest form. The highest saddle over the guest's own element is the solution energy plus the barrier. The guest comes from face-centred cubic Ni, whose atoms' moments, in μB, are 0.7 in r²SCAN, 0.6 in PBEsol, 0.7 in RPBE and 0.6 in optB86b-vdW. The host's formation energy takes its carbon from diamond. A relaxation volume is by how much the defect would swell a free crystal, and directions are on the conventional cell's three axes.", "known_errors": "Interstitials' barriers in compounds haven't been checked against measurements. In tests, a final mesh 1.6 times as dense moved 9 barriers by 0.01 eV on average (0.4% of their size, and 0.03 eV at most), and 21 vacancies' formation energies by 0.03 eV on average (1.4% of their size, and 0.13 eV at most). Cells of twice the size moved 14 barriers by 0.09 eV on average (3.0% of their size, and 0.39 eV at most), and 12 vacancies' formation energies by 0.07 eV on average (2.3% of their size, and 0.29 eV at most). VASP in our DFT code's place moved 7 barriers by 0.01 eV on average (0.3% of their size, and 0.02 eV at most), and 4 vacancies' formation energies by 0.01 eV on average (0.3% of their size, and 0.02 eV at most). The search can miss a lower path or form. Of 53 routes that a test searched again, twice as hard and with other potentials, 4 ended with a saddle or a resting form over 0.1 eV lower, and 2 with one that much higher, by up to 23% of the barrier. ", "host": {"name": "ZrC", "structure": "rock salt", "space_group": "Fm-3m (225)", "r²SCAN lattice constants, Å": [4.712, 4.712, 4.712], "r²SCAN bulk modulus, GPa": 230, "supercell": "128 sites, at least 13.33 Å from their images", "formation energy, eV per atom": {"r²SCAN": -1.06, "PBEsol": -0.93, "RPBE": -0.92, "optB86b-vdW": -0.99}, "r²SCAN mean Bader charges, e": {"Zr": 2.0, "C": -2.0}, "r²SCAN chemical potentials, in eV from the pure elements'": {"Zr-rich (where C vacancies cost nothing)": {"Zr": -0.98, "C": -1.14}, "C-rich": {"Zr": -2.13, "C": 0.0}}}, "values": {"migration barrier, eV": {"r²SCAN": 1.02, "PBEsol": 1.04, "RPBE": 0.97, "optB86b-vdW": 0.99, "HSE06": 1.03}, "solution energy, eV": {"r²SCAN": 4.32, "PBEsol": 4.33, "RPBE": 4.34, "optB86b-vdW": 4.38}, "highest saddle over the guest's own element, eV": {"r²SCAN": 5.34, "PBEsol": 5.37, "RPBE": 5.31, "optB86b-vdW": 5.37}, "directions": "That barrier is for travel in all three dimensions.", "agreement": "r²SCAN, PBEsol, RPBE and optB86b-vdW put the migration barrier from 0.97 to 1.04 eV, a spread of 7% of r²SCAN's value."}, "rates": {"about": "Each is log₁₀ of a rate in s⁻¹, as ν exp(−E/kT) with that functional's energy. ν is 4 THz, the frequency in a sine-shaped well of the limiting hop's r²SCAN height, length and mass. That leaves out the entropy and the number of equivalent hops, which can add two or more decades, and an error of 0.1 eV is 0.75 decades at 400 °C.", "one interstitial's passages over the highest saddle": {"100 °C": {"r²SCAN": -1.2, "PBEsol": -1.5, "RPBE": -0.5, "optB86b-vdW": -0.7}, "400 °C": {"r²SCAN": 4.9, "PBEsol": 4.8, "RPBE": 5.4, "optB86b-vdW": 5.2}, "800 °C": {"r²SCAN": 7.8, "PBEsol": 7.7, "RPBE": 8.1, "optB86b-vdW": 8.0}}}, "the lowest form, in r²SCAN": {"form": "The guest lies off the sites, 2.04 Å from the nearest.", "guest's nearest atoms' distances, Å": {"C": [2.04, 2.04, 2.05, 2.05], "Zr": [2.29, 2.29, 2.29, 2.3]}, "guest's Bader charge, e": -0.02, "guest's Bader volume, Å³": 9.0, "guest's moment, μB": 0.0, "relaxation volume, Å³": 14.6, "atoms around the guest (x y z from it, Å)": "C -1.18 -1.18 -1.18; C -1.18 1.18 1.18; C 1.18 1.18 -1.18; C 1.18 -1.18 1.18; Zr -1.32 1.33 -1.32; Zr -1.32 -1.32 1.33; Zr 1.33 -1.32 -1.32; Zr 1.33 1.32 1.33"}, "the highest saddle, in r²SCAN": {"on a hop in which": "the guest moves 2.35 Å", "guest's nearest atoms' distances, Å": {"C": [1.82, 1.89], "Zr": [2.12, 2.13]}, "guest's Bader charge, e": -0.16, "guest's Bader volume, Å³": 10.5, "guest's moment, μB": 0.0, "relaxation volume, Å³": 16.3, "atoms around the guest (x y z from it, Å)": "C -1.28 -1.29 0.01; C 1.35 1.33 0.01; Zr -1.40 1.59 0.02; Zr 1.60 -1.41 0.02; Zr -1.12 -1.13 -2.30; Zr -1.11 -1.12 2.32; Zr 1.24 1.23 -2.29; C -1.16 1.29 -2.33; Zr 1.24 1.23 2.32; C 1.30 -1.16 -2.33; C -1.15 1.29 2.36; C 1.30 -1.16 2.36"}, "path": {"about": "Energies here are r²SCAN's with the quicker settings, over form A, which is the lowest with the final ones. These hops can be repeated without end, and each round advances the guest by 1.67 Å along [1 0 1] on average.", "forms": {"A": {"energy, eV": 0.0, "form": "The guest lies off the sites, 2.04 Å from the nearest."}}, "hops": [{"from": "A", "to": "A", "in which": "the guest moves 2.35 Å", "top, eV": 1.07}]}, "run_times": ["r²SCAN relaxation of the perfect supercell, in our DFT code (128 atoms): 56 s on 16 vCPUs (AMD EPYC).", "r²SCAN single points at the full cutoff, on the fine mesh with a search for lower electronic states, and on the coarse mesh, in our DFT code, 3 runs (128 to 129 atoms): 635 to 2,304 s each on 16 vCPUs (AMD EPYC, Intel Xeon).", "single points in PBEsol, RPBE, optB86b-vdW, in our DFT code, 2 runs (128 to 129 atoms): 146 to 396 s each on 8 vCPUs (AMD EPYC).", "relaxations of a reference crystal or molecule in each functional, in our DFT code, 8 runs (1 to 8 atoms): 5 to 37 s each on 8 vCPUs (AMD EPYC).", "a search for forms and paths with the learned potential PET-OMat-S 1.0, which only proposes structures (129 atoms): 434 s on 8 vCPUs (Intel Xeon).", "a stretch of the search for the lowest path, which is many r²SCAN relaxations and elastic bands, in our DFT code, 2 runs (129 atoms): 3 to 3,239 s each on 16 vCPUs (AMD EPYC, Intel Xeon).", "single points in HSE06, in our DFT code (129 atoms): 55 s on one H100."]}